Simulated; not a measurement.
{"formula": "SrAl4Sb2O12", "space_group": "I4/m", "property": "phonon spectrum", "method": {"name": "harmonic phonons by finite displacements in r²SCAN", "program": "The DFT code for the forces and phonopy 4.13 for the interpolation, with our own scripts for the force constants and sums", "known_error": "In our tests of r²SCAN on insulators without moments, the highest optical frequency at Γ, without any longitudinal shift, was typically 1.3% from the measured one (91 crystals) and the entropy at 298 K 1.2% (62), with nine in ten within about 6 and 4%, but one soft polar mode was 30% too low."}, "notes": ["The force constants are from frozen waves at 4 distinct wavevectors, on a superlattice that is at least 16 Å across.", "The LO–TO splitting is from Born charges and ε∞ found by perturbation theory with r²SCAN.", "The optical frequencies at Γ are without the shift of the longitudinal modes.", "The sums over the modes are given whether or not the crystal survives to each temperature, and leave out anharmonicity and thermal expansion.", "An instability between the calculated wavevectors could be missed, as could a weak one to a uniform strain.", "The Debye temperature is that of a Debye spectrum with the same mean frequency, and can lie far from the usual one, which rests on the sound waves.", "The dispersion's lines are in the reciprocal axes of the conventional cell, and run from Γ up to the wave that doubles the primitive cell. A point with * is interpolated, which is least sure for the lowest branches, and can make a real mode imaginary. At ζ = 0 the longitudinal modes have their shift for that direction. Only the lowest and the highest modes are listed, and … stands for the rest.", "Wavevectors q are in the reciprocal axes of the conventional cell.", "The values leave out spin–orbit coupling.", "The remaining notes are on the crystal's structure and ground state.", "The gap in r²SCAN is typically 20 to 30% too narrow, by our tests."], "structure": {"cell": {"a": 9.792, "c": 8.779}, "sites": [["Sr", "4e", 0, 0, 0.224], ["Al", "16i", 0.1489, 0.3334, 0.1658], ["Sb", "8h", 0.1648, 0.6488, 0], ["O", "8h", 0.1489, 0.1981, 0], ["O", "8h", 0.1584, 0.4513, 0], ["O", "16i", 0.0395, 0.6679, 0.174], ["O", "16i", 0.1543, 0.1986, 0.3304]], "relaxed_in": "r²SCAN", "starting_structure": "a guess, made by putting other elements into another crystal's structure, and relaxing or resizing it with learned potentials"}, "values": {"has_imaginary_modes": false, "highest_frequency_cm-1": 866, "optical_frequencies_at_gamma_cm-1": [63, 81, 81, 90, 90, 102, 136, 143, 160, 169, 170, 170, 180, 191, 191, 194, 218, 241, 241, 256, 261, 261, 270, 270, 288, 299, 299, 310, 310, 321, 321, 322, 323, 333, 355, 362, 362, 377, 380, 383, 390, 390, 391, 401, 410, 410, 410, 414, 414, 425, 434, 434, 437, 437, 440, 441, 443, 458, 468, 468, 471, 471, 492, 492, 497, 502, 515, 515, 521, 523, 532, 532, 542, 542, 542, 555, 559, 559, 576, 582, 582, 593, 595, 595, 595, 595, 614, 622, 628, 641, 641, 646, 650, 650, 658, 665, 665, 694, 711, 725, 737, 741, 757, 767, 767, 781, 781, 782, 803, 803, 846], "highest_longitudinal_frequency_at_gamma_cm-1": 860, "frequencies_at_zone_boundary_cm-1": {"q = (0, 0, 1)": [58, 70, 70, 83, 91, 91, 101, 115, 129, 129, 148, 148, 164, 168, 184, 184, 199, 216, 234, 240, 240, 243, 250, 255, 255, 292, 292, 292, 295, 303, 311, 311, 313, 318, 322, 322, 342, 342, 348, 362, 367, 367, 375, 375, 382, 393, 393, 399, 407, 417, 420, 422, 422, 426, 427, 453, 453, 457, 466, 466, 467, 468, 471, 473, 480, 480, 492, 498, 498, 505, 505, 533, 535, 542, 544, 546, 546, 546, 556, 557, 557, 571, 584, 585, 591, 591, 594, 594, 607, 607, 607, 623, 647, 647, 648, 649, 649, 666, 679, 709, 716, 729, 733, 753, 756, 756, 757, 770, 770, 772, 799, 805, 836, 836], "q = (1/2, 1/2, 0)": [59, 68, 68, 77, 82, 99, 101, 101, 127, 131, 140, 150, 162, 167, 176, 176, 186, 199, 205, 233, 236, 238, 257, 260, 266, 274, 277, 296, 297, 310, 310, 315, 322, 323, 324, 334, 339, 353, 355, 362, 362, 364, 371, 383, 387, 390, 391, 397, 408, 415, 415, 419, 421, 426, 436, 438, 443, 447, 452, 457, 461, 463, 473, 473, 480, 492, 495, 499, 508, 509, 514, 524, 532, 536, 536, 543, 544, 558, 563, 564, 568, 573, 584, 588, 591, 595, 597, 611, 612, 614, 619, 628, 634, 634, 640, 648, 654, 676, 686, 690, 707, 718, 727, 739, 741, 752, 764, 767, 773, 789, 793, 800, 835, 866], "q = (1/2, 0, 1/2)": [69, 74, 80, 83, 88, 92, 107, 112, 121, 121, 140, 148, 161, 172, 185, 194, 203, 204, 209, 214, 251, 252, 257, 262, 273, 279, 283, 286, 298, 301, 308, 316, 320, 322, 330, 330, 337, 341, 347, 348, 352, 355, 366, 372, 385, 388, 393, 400, 404, 407, 417, 423, 432, 435, 436, 438, 442, 444, 446, 453, 466, 467, 477, 484, 484, 490, 502, 506, 507, 514, 515, 523, 526, 529, 534, 536, 543, 548, 561, 565, 572, 573, 588, 589, 593, 600, 602, 605, 615, 627, 631, 632, 637, 637, 640, 654, 665, 668, 670, 678, 722, 724, 727, 728, 749, 753, 756, 757, 779, 792, 811, 823, 827, 827]}, "dispersion_cm-1": {"(ζ, 0, 0)": {"ζ = 0": [0, 0, 0, 63, 81, 81, 90, 102, 118, 136, 143, 160, 169, 170, 170, 180, 191, 191, 194, "…", 782, 790, 803, 846, 860], "ζ = 1/2*": [56, 60, 71, 76, 89, 90, 96, 100, 120, 132, 144, 147, 156, 169, 179, "…", 783, 794, 803, 842, 851], "ζ = 1": [58, 70, 70, 83, 91, 91, 101, 115, 129, 129, 148, 148, 164, 168, 184, 184, 199, 216, 234, 240, 240, "…", 770, 770, 772, 799, 805, 836, 836]}, "(ζ, ζ, 0)": {"ζ = 0": [0, 0, 0, 63, 81, 81, 90, 102, 118, 136, 143, 160, 169, 170, 170, 180, 191, 191, 194, "…", 782, 790, 803, 846, 860], "ζ = 1/4*": [33, 47, 66, 81, 81, 81, 88, 102, 115, 140, 145, 149, 159, 172, 177, "…", 787, 792, 802, 840, 864], "ζ = 1/2": [59, 68, 68, 77, 82, 99, 101, 101, 127, 131, 140, 150, 162, 167, 176, "…", 789, 793, 800, 835, 866]}, "(0, 0, ζ)": {"ζ = 0": [0, 0, 0, 74, 81, 81, 90, 90, 102, 136, 143, 160, 169, 170, 170, 180, 191, 191, 194, 218, 241, "…", 781, 781, 782, 800, 803, 803, 846], "ζ = 1/2*": [65, 65, 77, 86, 86, 92, 105, 105, 109, 136, 157, 157, 159, 167, 172, 191, 202, 202, 218, 224, "…", 781, 781, 782, 799, 821, 821, 828], "ζ = 1": [58, 70, 70, 83, 91, 91, 101, 115, 129, 129, 148, 148, 164, 168, 184, 184, 199, 216, 234, 240, 240, "…", 770, 770, 772, 799, 805, 836, 836]}}, "density_of_states": {"bin_width_cm-1": 50, "percent_of_modes": [0, 6, 4, 5, 4, 6, 9, 7, 10, 8, 9, 8, 8, 4, 4, 5, 3, 0]}, "mean_frequency_cm-1": 443, "mean_frequency_by_element_cm-1": {"Sr": 89, "Al": 429, "Sb": 254, "O": 509}, "debye_temperature_of_the_mean_frequency_K": 850, "widest_gap_cm-1": 0, "zero_point_energy_meV_per_atom": 82.4, "vibrational_free_energy_meV_per_atom": {"50 K": 82, "100 K": 81, "200 K": 75, "298 K": 64, "600 K": -5, "1000 K": -150}, "vibrational_entropy_J_per_K_mol_atoms": {"50 K": 0.8, "100 K": 2.9, "200 K": 8.6, "298 K": 14.5, "600 K": 28.5, "1000 K": 40.4}, "isochoric_heat_capacity_J_per_K_mol_atoms": {"50 K": 1.7, "100 K": 4.9, "200 K": 12.2, "298 K": 17.0, "600 K": 22.4, "1000 K": 24.0}, "isochoric_specific_heat_at_298_K_J_per_g_K": 0.512, "mean_on_site_force_constant_N_per_m": {"Sr": 54, "Al": 328, "Sb": 665, "O": 274}, "rms_displacement_along_one_axis_at_298_K_Å": {"Sr": 0.114, "Al": 0.06, "Sb": 0.052, "O": 0.068}, "rms_displacement_along_one_axis_at_0_K_Å": {"Sr": 0.049, "Al": 0.042, "Sb": 0.028, "O": 0.05}, "rms_displacement_by_axis_at_298_K_Å": {"Sr": {"c": 0.117, "perpendicular to c": 0.112}, "Al": {"c": 0.054, "perpendicular to c": 0.062}, "Sb": {"c": 0.045, "perpendicular to c": 0.055}, "O": {"c": 0.062, "perpendicular to c": 0.071}}}, "ground_state": {"method": "r²SCAN", "program": "dft", "energy_above_hull_meV_per_atom": 1, "magnetic_order": "none"}, "notes_on_the_results": {"notes": ["The zone's boundary is listed only where a wave doubles the cell. The softest mode there has 99% of its kinetic energy on Sr, and moves the atoms mostly along c. Sr moves furthest.", "The spectrum has no gap wider than 6 cm⁻¹."]}, "run_times": {"this_property": ["r²SCAN single point (38 atoms, 32 k-points): 27 s on 4 vCPUs (AMD EPYC).", "r²SCAN single point, 138 runs: from 11 s (38 atoms, 32 k-points) to 39 s (76 atoms, 16 k-points) on 16 vCPUs (AMD EPYC), summing to 56 min.", "r²SCAN DFPT permittivity and Born charges with their ground state (38 atoms, 3×3×3 k-mesh, further k-points of its own for the field's response): 26 s on 16 vCPUs (AMD EPYC).", "phonopy, phonon spectrum and thermal properties from given force constants (38 atoms): 12 s on 4 vCPUs (AMD EPYC).", "phonopy, phonon density of states from given force constants (38 atoms): 5 s on 4 vCPUs (AMD EPYC).", "phonopy, phonon dispersion from given force constants (38 atoms): 2 s on 4 vCPUs (AMD EPYC).", "Together these used 15 vCPU-hours."]}}